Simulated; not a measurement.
{"material": "amorphous Al₆₉Si₂₀Y₁₁ oxide", "family": "silicate, aluminate and oxynitride glasses", "design": {"Al": 69, "Mg": 0, "Sr": 0, "La": 0, "Y": 11, "Sc": 0, "Ta": 0, "Ti": 0, "nitrogen": 0}, "nominal_atomic_percent": {"Al": 26.54, "Si": 7.69, "Y": 4.23, "O": 61.54}, "method": "One small cell of this glass, which a learned potential quenched from the melt. r²SCAN in the DFT code relaxed the atoms without spin, in a cell whose volume the potential had set, and HSE06 was run on the result. A gap lies between a cell's highest filled and lowest empty levels at Γ, so tail and defect states count. The formation energy is from the elements' crystals and O₂ and N₂ molecules, with no correction. The quench is many orders of magnitude faster than any real melt's, and the glass has no hydrogen or pores, so a deposited film may be denser or lighter. This composition may crystallise or unmix when it is really melted.", "check_against_measurements": "None of these values has been checked against measurements.", "atoms_in_the_cell": {"Al": 21, "O": 48, "Si": 6, "Y": 3}, "shows_crystalline_order": false, "formation_energy_ev_per_atom": -3.181, "r2scan_gap_ev": 4.666, "hse06_gap_ev": 5.76, "relaxation": {"converged": true, "steps": 7, "energy_change_ev": -0.058, "largest_force_left_ev_per_angstrom": 0.032}, "structure_from_the_learned_potential": {"cubic_cell_side_angstrom": 9.862, "positions_angstrom": {"Al": [[6.995, 5.039, 4.929], [9.631, 2.615, 2.171], [5.863, 7.816, 0.553], [6.484, 6.523, 7.69], [1.481, 5.258, 8.312], [8.41, 4.379, 7.745], [8.439, 7.742, 5.486], [4.729, 4.33, 3.421], [8.551, 0.923, 0.417], [2.545, 2.571, 5.551], [4.628, 7.215, 5.248], [0.656, 2.272, 8.655], [8.936, 2.603, 5.647], [6.993, 2.549, 3.0], [3.649, 5.35, 0.558], [4.622, 8.8, 7.878], [1.937, 4.153, 3.084], [3.655, 2.926, 8.559], [6.234, 4.729, 0.465], [9.523, 8.668, 2.686], [2.292, 0.862, 3.148]], "O": [[8.67, 2.596, 3.804], [3.304, 3.537, 4.284], [5.265, 5.741, 4.489], [2.944, 9.067, 7.51], [4.97, 7.236, 7.081], [1.056, 0.712, 7.953], [7.31, 6.537, 6.11], [1.355, 5.409, 4.125], [8.367, 9.005, 6.681], [0.139, 4.377, 2.12], [7.531, 1.511, 6.147], [0.635, 8.05, 8.319], [3.813, 2.574, 6.822], [6.345, 8.517, 2.01], [5.191, 6.233, 0.722], [0.978, 9.548, 3.463], [8.158, 4.194, 5.999], [6.358, 0.899, 3.499], [1.489, 2.394, 2.762], [3.016, 0.926, 4.819], [7.919, 2.092, 1.544], [4.565, 4.101, 9.493], [8.045, 5.645, 3.672], [6.852, 4.936, 8.455], [9.161, 2.83, 7.766], [5.788, 0.045, 7.174], [5.936, 3.819, 2.063], [3.622, 0.423, 2.103], [7.87, 5.493, 1.007], [8.979, 9.257, 1.133], [3.772, 1.455, 9.453], [1.896, 5.577, 6.67], [0.193, 1.914, 0.443], [9.59, 5.457, 8.459], [0.319, 7.463, 5.39], [2.335, 6.034, 9.589], [6.093, 3.393, 4.446], [0.837, 2.149, 5.668], [6.945, 7.609, 9.017], [7.741, 0.645, 8.803], [2.166, 9.323, 0.24], [2.875, 7.474, 5.109], [4.675, 8.937, 9.698], [1.94, 3.492, 8.574], [5.514, 8.62, 4.609], [3.35, 4.791, 2.192], [9.67, 6.995, 2.091], [8.11, 8.652, 3.91]], "Si": [[1.622, 6.4, 5.331], [3.605, 0.193, 0.53], [8.875, 5.568, 2.315], [6.536, 9.134, 3.456], [7.441, 0.321, 7.275], [1.682, 9.203, 8.584]], "Y": [[9.08, 7.276, 9.701], [5.291, 1.467, 5.435], [1.371, 9.511, 5.775]]}}, "structure_relaxed_by_dft": {"cubic_cell_side_angstrom": 9.862, "positions_angstrom": {"Al": [[6.986, 5.027, 4.929], [9.628, 2.616, 2.176], [5.866, 7.809, 0.559], [6.482, 6.519, 7.706], [1.48, 5.27, 8.304], [8.414, 4.384, 7.747], [8.446, 7.723, 5.489], [4.712, 4.317, 3.413], [8.563, 0.924, 0.423], [2.542, 2.581, 5.555], [4.628, 7.197, 5.25], [0.659, 2.283, 8.665], [8.938, 2.618, 5.648], [6.996, 2.545, 3.005], [3.634, 5.355, 0.547], [4.625, 8.797, 7.883], [1.93, 4.158, 3.068], [3.647, 2.929, 8.555], [6.235, 4.734, 0.474], [9.526, 8.658, 2.692], [2.293, 0.865, 3.139]], "O": [[8.671, 2.595, 3.809], [3.285, 3.544, 4.281], [5.272, 5.722, 4.499], [2.947, 9.06, 7.508], [4.962, 7.227, 7.092], [1.081, 0.729, 7.948], [7.308, 6.538, 6.127], [1.329, 5.404, 4.117], [8.393, 9.024, 6.645], [0.133, 4.376, 2.101], [7.529, 1.52, 6.163], [0.628, 8.083, 8.304], [3.818, 2.572, 6.817], [6.337, 8.509, 2.022], [5.187, 6.23, 0.713], [0.963, 9.569, 3.467], [8.146, 4.195, 6.003], [6.363, 0.884, 3.506], [1.482, 2.396, 2.766], [3.008, 0.926, 4.816], [7.921, 2.097, 1.544], [4.56, 4.096, 9.501], [8.046, 5.625, 3.676], [6.852, 4.936, 8.464], [9.167, 2.837, 7.763], [5.802, 0.039, 7.186], [5.941, 3.821, 2.068], [3.63, 0.438, 2.096], [7.866, 5.499, 1.013], [8.99, 9.258, 1.143], [3.771, 1.442, 9.426], [1.892, 5.56, 6.654], [0.201, 1.904, 0.449], [9.587, 5.473, 8.453], [0.332, 7.47, 5.391], [2.33, 6.054, 9.578], [6.077, 3.371, 4.447], [0.836, 2.143, 5.66], [6.953, 7.619, 9.018], [7.782, 0.619, 8.796], [2.16, 9.33, 0.244], [2.88, 7.452, 5.094], [4.671, 8.928, 9.704], [1.939, 3.503, 8.574], [5.518, 8.61, 4.627], [3.351, 4.801, 2.189], [9.664, 6.991, 2.092], [8.107, 8.631, 3.909]], "Si": [[1.622, 6.395, 5.314], [3.596, 0.198, 0.524], [8.874, 5.564, 2.318], [6.532, 9.123, 3.468], [7.457, 0.319, 7.273], [1.685, 9.217, 8.576]], "Y": [[9.105, 7.274, 9.713], [5.307, 1.478, 5.45], [1.336, 9.554, 5.77]]}}, "run_times": ["a learned potential's quench at 7 K/ps in LAMMPS, 4 melts to a run, 4 runs (403 atoms): 3,285 to 4,091 s each on 4 vCPUs (AMD EPYC).", "a learned potential's quench of 6 small cells in LAMMPS (78 atoms): 260 s on 4 vCPUs (AMD EPYC).", "r²SCAN relaxation, 6 runs (78 atoms): 17 to 35 s each on 16 vCPUs (AMD EPYC, Intel Xeon).", "r²SCAN single point, 6 runs (78 atoms): 5 to 8 s each on 16 vCPUs (AMD EPYC, Intel Xeon).", "HSE06 single point, 6 runs (78 atoms): 9 to 49 s each on 16 vCPUs (AMD EPYC, Intel Xeon)."]}